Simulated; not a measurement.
{"formula": "TiIrGa2", "space_group": "Cmcm", "property": "plasma frequency and Fermi velocity", "method": {"name": "r²SCAN", "program": "The DFT code and BoltzTraP2 26.3.1", "known_error": "In our tests on 28 metals, its plasma frequencies missed the measured ones by 13% in the median and were mostly too high, most of all in the magnets Fe and FeSn, at 1.7 and 2.6 times the measured."}, "notes": ["BoltzTraP2 interpolated the bands from 701 irreducible k-points. The sums over the Fermi surface are at 300 K, without spin–orbit coupling. The plasma frequency is Drude's, unscreened. All electrons are taken to have one mean free path λ, which isn't calculated. Correlations that make electrons heavier are left out."], "values": {"plasma_frequency_eV": 3.94, "rms_fermi_velocity_1e5_m_per_s": 4.74, "resistivity_times_mean_free_path_1e-16_ohm_m2": 16.2, "lowest_plasma_frequency_eV": 2.88, "highest_plasma_frequency_eV": 4.81, "resistivity_times_mean_free_path_along_best_axis_1e-16_ohm_m2": 10.8, "resistivity_times_mean_free_path_along_worst_axis_1e-16_ohm_m2": 28.7}, "structure": {"cell": {"a": 4.145, "b": 9.428, "c": 6.37}, "sites": [["Ti", "4c", 0, 0.0842, 0.25], ["Ir", "4c", 0, 0.803, 0.25], ["Ga", "8f", 0, 0.3705, 0.0438]], "relaxed_in": "r²SCAN", "starting_structure": "a guess, made by putting other elements into a known structure and scaling its cell"}, "ground_state": {"method": "r²SCAN", "program": "dft", "energy_above_hull_meV_per_atom": 111, "magnetic_order": "none"}, "notes_on_the_results": {"notes": ["The plasma frequency is 4.81 eV along a, 3.90 along b and 2.88 along c, with a root mean square of 3.94. On their own k-mesh, these sums have 0.41 states per eV and atom at the Fermi level.", "The resistivity times λ is 10.8 × 10⁻¹⁶ Ω m² along a, 17.3 along b and 28.7 along c, with a harmonic mean of 16.2."]}, "run_times": {"this_property": ["r²SCAN single point with band energies (8 atoms, 400 k-points, bands at 108 k-points): 14 s on 4 vCPUs (AMD EPYC).", "r²SCAN single point with band energies, 4 runs (8 atoms, 400 k-points): from 7 s (bands at 308 k-points) to 14 s (bands at 701 k-points) on 16 vCPUs (AMD EPYC), summing to 45 s.", "BoltzTraP2, band interpolation and Boltzmann transport, 3 runs (8 atoms): from 8 s (7 bands, 108 irreducible k-points) to 11 s (8 bands, 701 irreducible k-points) on 4 vCPUs (AMD EPYC), summing to 27 s.", "Together these used 15 vCPU-minutes."]}}